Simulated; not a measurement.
{"formula": "Ba3Y2H2O5", "space_group": "Imm2", "property": "band gap", "method": {"name": "HSE06, without phonons or spin–orbit coupling, but for the values that name the coupling", "program": "dft", "known_error": "In our tests on crystals other than halides to which it gave 4 to 6 eV, HSE06 missed 14 measured band gaps by 0.4 eV on average, nearly always too narrow, and 28 edges of absorption by as much, either way."}, "notes": ["HSE06's band edges were sought on its k-mesh, at points where the ground state's bands lie at or near their edges, and where its own levels pointed to a narrower gap. So a place that symmetry doesn't fix is usually taken from those bands, and is only rough.", "Coordinates of k are in the reciprocal axes of the conventional cell."], "structure": {"cell": {"a": 4.42, "b": 22.841, "c": 4.407}, "sites": [["Ba", "2a", 0, 0, 0], ["Ba", "4d", 0, 0.1738, 0.0647], ["Y", "4d", 0, 0.4058, 0.0597], ["O", "2b", 0, 0.5, 0.1093], ["O", "4d", 0, 0.1042, 0.5728], ["O", "4d", 0, 0.3927, 0.5632], ["H", "4d", 0, 0.2969, 0.0619]], "relaxed_in": "r²SCAN", "starting_structure": "a guess, made by putting other elements into another crystal's structure, and relaxing or resizing it with learned potentials"}, "values": {"band_gap_eV": 4.8, "gap_type": "indirect", "valence_top_at": "near k = (0.08, 0, 0.1)", "conduction_bottom_at": "zone-boundary point k = (0.5, 0, 0.5)", "least_direct_gap_eV": 5.14, "least_direct_gap_at": "Γ", "band_gap_with_spin_orbit_eV": 4.79}, "ground_state": {"method": "r²SCAN", "program": "dft", "energy_above_hull_meV_per_atom": 4, "band_gap_eV": 4.06, "magnetic_order": "none"}, "notes_on_the_results": {"notes": ["The gap with spin–orbit coupling is HSE06's, less the 0.01 eV that the coupling takes from the gap in r²SCAN on this structure."]}, "run_times": {"this_property": ["HSE06 single point with band energies (12 atoms, 25 k-points, bands at 8 k-points): 11 s on 16 vCPUs (AMD EPYC).", "r²SCAN+SOC single point with band energies (12 atoms, 35 k-points, with a search for the band edges over many further k-points): 23 s on 16 vCPUs (AMD EPYC).", "Together these used 9.1 vCPU-minutes.", "Of these, the runs added for a study of the band edges with spin–orbit coupling (methods run: r²SCAN+SOC) used 6.1 vCPU-minutes.", "A calculation may also rest on runs that weren't added for it."]}}